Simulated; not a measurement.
{"film": "amorphous In–Ga–Zn oxide (In:Ga:Zn = 10:1:1)", "defect": "one added Cl", "series": "Added Cl atoms in amorphous In–Ga–Zn oxide (In:Ga:Zn = 10:1:1), from site to site", "method": "Plane-wave PAW DFT in our DFT code, at the one k-point (¼, ¼, ¼) and at the film's own fixed lattice. r²SCAN found the structures, with the middle of a smooth cutoff at 330 eV in the searches and then at 540 eV. HSE06, DD-PBE0 and HISS are single points at those structures, at 510 eV. DD-PBE0 has 1/ε∞ = 0.25 of exact exchange, by the film's calculated ε∞, and HISS is a double range-separated hybrid. An even number of electrons was relaxed without spin, and then tested for a lower magnetic state in r²SCAN, but not in the hybrids. \"HSE06, relaxed\" is no single point, but has each structure converged again in HSE06. At each charge DFT relaxed starting structures about the site. Where a first round of those gave a form of the wanted sort, with an even number of electrons, a learned potential proposed more. The lowest form of that sort was taken, which needn't be the lowest in the cell. Where hops were searched, it then settled, step by step, into any lower minimum that it reaches with its charge kept, either over less than 0.2 eV or, if that minimum is no hop away, by a way no higher than its lowest hop. The film wasn't annealed about it. Only the ion Cl⁻ was searched, between the film's atoms or in the place of an O that it pushes out. The first starts lay within about 3.5 Å of the chosen O, and were followed wherever they relaxed to. A hop moves the defect by over 1.5 Å, or changes which anions are bonded to each other. It keeps its charge all the way, and in r²SCAN has a barrier back of at least 0.15 eV. Ways on which the charge leaves for a band weren't aimed at, and don't count. A move of under 2.5 Å counts only if the ion both loses a metal and gains one. Changing places with an O was hardly searched. A hop may only cross the void that it's in, and leaving that can take several times as much, so the lowest doesn't show how mobile it is. A hop's barrier is r²SCAN's highest saddle over the start, with no zero-point energy or correction for images. Where it has several, those within 0.1 eV of that one were tested too, and some lower ones, as where its prefactor is large. Its rate adds the waiting time over any of them that lengthens the wait by a quarter or more in some method. An untested one may still be the slowest. A rate is along that one way, and counts no time in any minimum but the start. A hop's end may fall further. A single hop may be undone, so these aren't the activation energies of diffusion. Climbing-image nudged elastic bands (NEBs) ran towards the likeliest neighbouring minima. A saddle was sought at each hump, and any that converged was relaxed down both sides, until saddles, or NEBs with no hump, joined the two ends, or a few rounds had run. The lowest hops found are given, with each sort of end in turn. Rates are from harmonic transition-state theory with quantum modes and no thermal expansion, times Skodje and Truhlar's tunnelling factor for a parabolic barrier. A prefactor is one saddle's rate divided by exp(−barrier/kT), so it includes the zero-point energy, which the barrier leaves out. Every method's rate has r²SCAN's prefactor, in which any other mode within 15 cm⁻¹ of zero counts as 15. The modes are the whole cell's, at the lower cutoff. Structures and charges are r²SCAN's. A way that was still unjoined after a few rounds of NEBs was dropped, unless those put it under every joined hop, in which case more were run. In, Ga and Zn count as bonded to O, F or N within 2.65, 2.35 and 2.5 Å, and to Cl within 0.35 more. Two anions are bonded within 2.1 Å, or 2.3 with Cl. A metal's count of O leaves out an added O₂. Its bond to O is broken or made if it passes that length by 0.15 Å on both sides.", "film's_making": "The film is modelled by 7 cubic, periodic and stoichiometric cells of 177 atoms, with no surface and no hydrogen of their own. A learned potential cooled each from a melt, at 30 K/ps from 1,900 to 700 K, at no pressure. Most compositions were cooled more slowly, but those like this one then tend to crystallise. 1 more of this film's cells was dropped for beginning to crystallise. r²SCAN relaxed the cells to zero pressure, though a cube keeps a shear stress of about 1 GPa, and aged them: it put a vacancy (neutral, and +2) or a proton at each O, or a hydride beside each metal atom, relaxed, undid that and relaxed again, and kept any form that was over 0.04 eV lower with no O–O or metal–metal bond. A wider search can still find lower ones. A sputtered or ALD film isn't made so, and its structure may differ.", "known_errors": "At 14 sites of seven such defects in two compositions, r²SCAN's search was repeated with about twice the starts and paths. Two, of F and Cl in an O's place, found lower starts and hadn't ended. Of the others' 14 lowest barriers, eight stayed within 0.05 eV, and six fell, by 3 to 23%, so a lower hop is often missed. Converged again in cells four times as large, in r²SCAN at the lower cutoff, 13 barriers moved by 0.06 eV (root mean square; 4% of their mean), and one of them by about 20%. Another, which moves 26 atoms, didn't converge there. At the same structures, 94 r²SCAN barriers, none of them O₂'s, differed in VASP by 0.05 eV (root mean square; 4% of their mean), and the oxide ion's by 9%. Against the RPA at the same structures, 131 barriers of F, Cl, N₂ and the oxide ion differed by 8% in r²SCAN, 4% in HSE06, 5% in DD-PBE0 and 14% in HISS (root mean squares, over their mean of 1.3 eV). These defects' prefactors weren't tested, and nor was the harmonic approximation.", "lab_check": "We know of no measured barrier or rate that is surely this defect's, so these values are unchecked.", "cell": {"atoms": "In60 Ga6 Zn6 O105", "side_Å": 13.34, "film's_density_g/cm³": 6.57}, "site": "cell 1, site 141, an O that was chosen at random, apart from its cell's others", "charges": [{"charge": "−1", "start": {"it_is": "a chloride ion", "its_anions": [{"atom": "Cl", "its_metals_(and_how_many_O_each_has)": "Zn at 2.37 Å (4 O), In at 2.72 Å (5 O)", "Bader_charge_e": -0.69}]}, "search": "21 relaxations at neighbouring places, 36 NEBs and 1 saddles, some of which may be the same", "hops": [{"hop": "Cl moves to another place", "its_move_Å": 3.84, "its_metals": {"kept": "none", "lost": "InZn", "gained": "In2"}, "saddles_on_the_way": 1, "at_the_highest": "a rearrangement on the way", "film's_change": {"furthest_move": "Cl by 3.84 Å", "move_over_0.5_Å": "1 Cl, 6 O and 2 In", "bonds_broken": "6 In–O", "bonds_made": "2 In–O"}, "saddle": {"its_unstable_mode_moves_most": "O", "its_anions": [{"atom": "Cl", "its_metals_(and_how_many_O_each_has)": "In at 2.52 Å (4 O), In at 2.55 Å (4 O)", "Bader_charge_e": -0.68}], "moving_O's_metals": "Ga at 1.83 Å (4 O), In at 2.05 Å (4 O), In at 2.14 Å (5 O)", "atoms_within_3.5_Å_of_the_moving_O_xyz": "O 0.00 0.00 0.00; Ga 0.84 1.10 1.20; In 0.66 -0.70 -1.81; In -1.81 -0.43 1.06; O -0.65 0.94 2.25; O -1.96 -1.48 -0.79; O 2.47 0.15 -1.07; O 1.15 2.53 0.06; In -0.50 2.36 -1.44; O -0.17 0.88 -2.94; O -2.82 1.49 -1.25; O 2.29 1.23 2.30", "imaginary_wavenumber_cm⁻¹": 96}, "end": {"it_is": "a chloride ion", "its_anions": [{"atom": "Cl", "its_metals_(and_how_many_O_each_has)": "In at 2.54 Å (4 O), In at 2.56 Å (5 O)", "Bader_charge_e": -0.67}]}, "end_over_the_start_eV": {"r²SCAN": 1.72, "HSE06": 1.54, "DD-PBE0": 1.54, "HISS": 1.39, "HSE06, relaxed": 1.55}, "barrier_eV": {"r²SCAN": 1.9, "HSE06": 1.72, "DD-PBE0": 1.71, "HISS": 1.52, "HSE06, relaxed": 1.74}, "barrier's_range_across_methods": {"eV": 0.38, "percent_of_their_mean": 22}, "zero-point_change_eV": 0.08, "rates": {"100 °C": {"prefactor_THz": 0.23, "log10_of_the_rate_per_second": {"r²SCAN": -14.3, "HSE06": -11.9, "DD-PBE0": -11.8, "HISS": -9.2, "HSE06, relaxed": -12.1}, "range_in_decades": 5.1}, "250 °C": {"prefactor_THz": 0.35, "log10_of_the_rate_per_second": {"r²SCAN": -6.7, "HSE06": -5.0, "DD-PBE0": -4.9, "HISS": -3.1, "HSE06, relaxed": -5.2}, "range_in_decades": 3.6}, "400 °C": {"prefactor_THz": 0.42, "log10_of_the_rate_per_second": {"r²SCAN": -2.6, "HSE06": -1.2, "DD-PBE0": -1.2, "HISS": 0.2, "HSE06, relaxed": -1.4}, "range_in_decades": 2.8}}}]}], "note_on_the_runs": "A run of rough relaxations has up to four, with the time of all and the steps of the longest.", "run_times": ["rough r²SCAN relaxations of a search, in our DFT code, 6 runs (178 atoms): 176 to 1,450 s each on 4 vCPUs (AMD EPYC, AMD EPYC 9755, Intel Xeon).", "rough r²SCAN bands, with their saddles and descents, in our DFT code, 36 runs (178 atoms): 212 to 3,288 s each on 4 vCPUs (AMD EPYC, AMD EPYC 9755, Intel Xeon).", "r²SCAN saddle search and single point, in our DFT code (178 atoms): 318 s on 8 vCPUs (AMD EPYC 9755).", "single points in HSE06, DD-PBE0, HISS, with the search for lower states, in our DFT code, 2 runs (178 atoms): 43 to 44 s each on one H100.", "HSE06 saddle search and single point, in our DFT code (178 atoms): 32 s on one H100.", "r²SCAN relaxation and single point, in our DFT code (178 atoms): 246 s on 8 vCPUs (AMD EPYC 9755).", "HSE06 relaxation and single point, in our DFT code (178 atoms): 24 s on one H100.", "the whole cell's rough r²SCAN force constants, by finite differences, in our DFT code, 2 runs (178 atoms): 221 to 232 s each on one H100."]}